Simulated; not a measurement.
{"material": "R-3m CdCN₂(01-12) on R-3 CaSnF₆(01-12)", "family": "junctions of semiconductors and insulators", "design": {"substrate": "CaSnF6", "film": "CdCN2", "fit": 1}, "method": "One abrupt interface between two stoichiometric slabs in vacuum, at 0 K, with the film strained to the substrate. Indices are on the axes of each space group's standard setting. Each crystal was relaxed beforehand in r²SCAN+rVV10 in VASP. The learned potential PET-MAD ranked its faces and endings, and with D3 chose the arrangement, and but for magnetic metals and some other magnets set the film's thinning and inner displacements and each slab's far face, which DFT holds as they are. r²SCAN+rVV10 in our DFT code (PAW, 480 eV, dipole correction) relaxed up to 6 Å on each side of the interface, and the same atoms of each slab alone, for up to three pairs of endings. The values are those of the pair with the highest work of separation less the cost of its two cuts, which is the potential's less what the bare slabs gain in DFT. Band edges are those of the unstrained bulk crystals in HSE06, plus any spin–orbit shift from r²SCAN in VASP, lined up by the atoms' potentials in each slab's middle, and followed to the interface along any field there.", "check_against_measurements": {"summary": "The valence offsets were compared with published measurements on 103 pairs, whatever face was measured, and the conduction offsets on 40, many of them derived from measured gaps. They were 0.91 and 0.93 eV off (root mean square). Half of the valence offsets were within 0.38 eV, but 19 missed by over 1 eV, and the worst by 3.9 eV. Sorted afterwards, those with a face that is said to be made neutral by a partly filled plane, or with a warning of a field, did no better than predicting no change, and those with a gap of over 6 eV were about 1.2 eV off. The work and the dipole are unchecked. About a fifth of the library was added after this comparison: most of its magnets, ordered alloys and semimetals, every crystal of over 24 atoms, and those with Pr, Nd or a noble gas.", "properties": {"valence offset": {"bar": "missed, with a mean error in a change of 0.92 eV, against a bar of 0.35 and 1.76 for predicting no change", "least_change_taken_as_resolved": "0.95 eV"}, "conduction offset": {"bar": "missed, with a mean error in a change of 0.70 eV, against a bar of 0.35 and 1.42 for predicting no change", "least_change_taken_as_resolved": "0.95 eV"}}}, "known_limit": "Our DFT code often warns that a k-mesh, which is shifted off Γ, lacks the crystal's symmetry. For 107 bulk crystals with that warning, the HSE06 gaps were within 0.1 eV of VASP's. Its effect on the slabs is untested.", "warnings": ["Nothing tests how far the two crystals would react in time, or whether this interface could be grown. Other faces, endings or oxygen contents can give very different values."], "caution": "Some of these results are doubtful; see the notes after them.", "substrate": {"formula": "CaSnF6", "space_group": "R-3", "lattice_lengths_A": [5.176, 5.176, 15.222], "face": "(01-12)", "cells_in_the_ending": 1, "outer_planes_before_relaxing": "F, F₂ at 1.2 Å, CaSn at 1.8 Å, F₂ at 2.4 Å (the cut goes through a plane of F₂, and leaves it partly filled, with F)", "on_the_relaxed_bare_face": "each element's outermost atom lies at a depth of 0.0 Å for F, 1.7 Å for Sn and 1.8 Å for Ca", "hse06_gap_eV": 7.97, "r2scan_rvv10_gap_without_spin_orbit_coupling_eV": 6.47, "spin_orbit_coupling_included": true, "bare_ionisation_energy_eV": 11.18, "bare_electron_affinity_eV": 3.21}, "film": {"formula": "CdCN2", "space_group": "R-3m", "lattice_lengths_A": [3.533, 3.533, 14.586], "face": "(01-12)", "cells_in_the_ending": 1, "outer_planes_before_relaxing": "N, CdC at 0.5 Å, N at 1.0 Å, N at 2.8 Å", "on_the_relaxed_bare_face": "each element's outermost atom lies at a depth of 0.0 Å for N, 0.4 Å for C and 0.5 Å for Cd", "note": "The lattice lengths are the unstrained crystal's, and the bare levels the strained film's.", "hse06_gap_eV": 3.6, "r2scan_rvv10_gap_without_spin_orbit_coupling_eV": 2.73, "spin_orbit_coupling_included": true, "bare_ionisation_energy_eV": 5.76, "bare_electron_affinity_eV": 2.17}, "fit": "5 cells of CdCN₂(01-12) on 3 of CaSnF₆(01-12), with [01-1-1] along [2-1-10], in 91.4 Å² and 260 atoms; the film is strained by +0.0% and −1.8% in the plane and +1.9% along its normal", "values": {"valence_offset_eV": 5.12, "conduction_offset_eV": 0.74, "work_of_separation_J_per_m2": 0.48, "shortest_distance_across_A": 2.36, "interface_dipole_eV": -0.3, "alignment": "staggered (type II), with the lower conduction edge in CaSnF₆ and the higher valence edge in CdCN₂"}, "standard_errors": {}, "definitions": {"valence_offset_eV": "The film's valence edge less the substrate's.", "conduction_offset_eV": "The film's conduction edge less the substrate's.", "work_of_separation_J_per_m2": "The energy to part the interface into two relaxed slabs, with the film still strained.", "shortest_distance_across_A": "The shortest distance between an atom of the substrate and one of the film.", "interface_dipole_eV": "How far joining raises the film's levels against the substrate's, from where a common vacuum level puts them."}, "search": ["the learned potential PET-MAD, with D3's dispersion, relaxed 32 placings, and has a work of separation of 0.51 J/m² for this one", "CaSnF₆ ends, before relaxing and in one cell of its face, in F, F₂ at 1.2 Å, CaSn at 1.8 Å, F₂ at 2.4 Å (the cut goes through a plane of F₂, and leaves it partly filled, with F)", "CdCN₂ ends, before relaxing and in one cell of its face, in N, CdC at 0.5 Å, N at 1.0 Å, N at 2.8 Å"], "other_endings": [], "bonding": "shortest distance across 2.36 Å (Cd–F, the film's atom first); contacts within 1.17 times their covalent radii and 0.7 Å of both atoms' shortest: N–Ca 2.2 per nm² at 2.60–2.68 Å", "structure": {"cell_A": [[5.176, 0.0, 0.0], [0.0, 17.666, 0.0], [0.0, 0.0, 51.84]], "symbols": "F F F Ca Sn F F F F F F Ca Sn F F F F F F Ca Sn F F F F F F Ca Sn F F F F F F Ca Sn F F F F F F Ca Sn F F F F F F Ca Sn F F F F F F Ca Sn F F F F F F Ca Sn F F F F F F Ca Sn F F F F F F Ca Sn F F F F F F Ca Sn F F F F F F Ca Sn F F F F F F Ca Sn F F F F F F Ca Sn F F F N Cd C N N Cd C N N Cd C N N Cd C N N Cd C N N Cd C N N Cd C N N Cd C N N Cd C N N Cd C N N Cd C N N Cd C N N Cd C N N Cd C N N Cd C N N Cd C N N Cd C N N Cd C N N Cd C N N Cd C N N Cd C N N Cd C N N Cd C N N Cd C N N Cd C N N Cd C N N Cd C N N Cd C N N Cd C N N Cd C N N Cd C N N Cd C N N Cd C N N Cd C N N Cd C N", "substrate_atoms": 120, "positions_from_the_learned_potential_A": [[3.51, 17.63, 6.77], [1.76, 3.86, 7.89], [1.03, 0.7, 7.96], [0.06, 2.58, 8.58], [2.65, 5.56, 8.46], [4.18, 4.45, 9.08], [3.44, 1.38, 9.12], [1.89, 5.27, 10.27], [0.81, 2.3, 10.63], [4.38, 0.3, 11.81], [3.59, 3.02, 11.82], [2.59, 4.95, 12.41], [0.0, 2.01, 12.41], [1.6, 1.0, 13.0], [0.8, 3.71, 13.0], [4.38, 1.7, 14.19], [3.38, 4.59, 14.48], [1.79, 2.58, 15.67], [0.99, 5.29, 15.68], [0.0, 1.34, 16.27], [2.59, 4.28, 16.27], [4.18, 3.27, 16.86], [3.39, 0.1, 16.86], [1.79, 3.98, 18.05], [0.79, 0.97, 18.35], [4.38, 4.85, 19.54], [3.58, 1.68, 19.54], [2.59, 3.61, 20.13], [0.0, 0.67, 20.13], [1.58, 5.54, 20.74], [0.76, 2.42, 20.69], [4.49, 0.38, 21.97], [3.29, 3.6, 22.36], [1.81, 1.34, 23.0], [0.98, 3.95, 23.95], [0.24, 0.05, 24.07], [2.59, 2.82, 24.02], [4.3, 1.92, 24.41], [3.35, 4.43, 24.99], [1.92, 1.69, 25.52], [3.51, 5.85, 6.77], [1.76, 9.75, 7.89], [1.03, 6.58, 7.96], [0.06, 8.47, 8.58], [2.65, 11.45, 8.46], [4.18, 10.34, 9.08], [3.44, 7.27, 9.12], [1.89, 11.16, 10.27], [0.81, 8.19, 10.63], [4.38, 6.19, 11.81], [3.59, 8.91, 11.82], [2.59, 10.84, 12.41], [0.0, 7.9, 12.41], [1.6, 6.89, 13.0], [0.8, 9.6, 13.0], [4.38, 7.59, 14.19], [3.38, 10.48, 14.48], [1.79, 8.46, 15.67], [0.99, 11.18, 15.68], [0.0, 7.23, 16.27], [2.59, 10.17, 16.27], [4.18, 9.16, 16.86], [3.39, 5.99, 16.86], [1.79, 9.87, 18.05], [0.79, 6.86, 18.35], [4.38, 10.74, 19.54], [3.58, 7.57, 19.54], [2.59, 9.5, 20.13], [0.0, 6.56, 20.13], [1.57, 11.41, 20.77], [0.81, 8.25, 20.77], [4.45, 6.28, 21.98], [3.31, 9.18, 22.22], [1.72, 7.07, 23.51], [0.9, 9.86, 23.53], [5.03, 5.88, 24.13], [2.52, 8.83, 23.97], [4.19, 7.91, 24.5], [3.26, 10.58, 24.61], [1.93, 8.44, 25.78], [3.51, 11.74, 6.77], [1.76, 15.64, 7.89], [1.03, 12.47, 7.96], [0.06, 14.35, 8.58], [2.65, 17.33, 8.46], [4.18, 16.23, 9.08], [3.44, 13.16, 9.12], [1.89, 17.05, 10.27], [0.81, 14.08, 10.63], [4.38, 12.08, 11.81], [3.59, 14.8, 11.82], [2.59, 16.73, 12.41], [0.0, 13.78, 12.41], [1.6, 12.78, 13.0], [0.8, 15.49, 13.0], [4.38, 13.48, 14.19], [3.38, 16.36, 14.48], [1.79, 14.35, 15.67], [0.99, 17.07, 15.68], [0.0, 13.12, 16.27], [2.59, 16.06, 16.27], [4.18, 15.05, 16.86], [3.39, 11.88, 16.86], [1.79, 15.75, 18.05], [0.79, 12.75, 18.35], [4.38, 16.63, 19.54], [3.58, 13.46, 19.54], [2.59, 15.39, 20.13], [0.0, 12.45, 20.13], [1.61, 17.33, 20.69], [0.83, 14.11, 20.8], [4.38, 12.12, 21.94], [3.42, 14.83, 22.11], [1.75, 13.05, 23.7], [1.03, 15.77, 23.28], [5.07, 11.8, 23.99], [2.64, 14.81, 23.89], [4.21, 13.8, 24.52], [3.46, 16.59, 24.25], [2.01, 14.98, 25.73], [0.37, 13.47, 45.07], [1.73, 15.23, 44.59], [4.39, 13.47, 44.68], [3.22, 13.47, 44.28], [1.52, 11.7, 42.26], [2.98, 13.47, 41.86], [0.39, 15.23, 41.79], [4.43, 15.24, 41.32], [2.59, 13.43, 39.52], [4.07, 15.26, 38.98], [1.49, 13.5, 38.98], [0.39, 13.57, 38.44], [3.75, 11.66, 36.64], [0.06, 13.5, 36.1], [2.65, 15.26, 36.1], [1.55, 15.34, 35.57], [4.91, 13.43, 33.77], [1.22, 15.26, 33.23], [3.81, 13.5, 33.23], [2.71, 13.57, 32.69], [0.88, 11.76, 30.95], [2.33, 13.55, 30.38], [4.91, 15.33, 30.39], [3.8, 15.35, 29.87], [2.03, 13.48, 28.1], [3.54, 15.3, 27.5], [0.86, 13.46, 27.68], [4.9, 13.46, 27.25], [0.37, 9.93, 45.07], [1.73, 11.7, 44.59], [4.39, 9.93, 44.68], [3.22, 9.93, 44.28], [1.52, 8.17, 42.26], [2.98, 9.94, 41.86], [0.39, 11.7, 41.79], [4.43, 11.7, 41.32], [2.59, 9.89, 39.52], [4.07, 11.73, 38.98], [1.49, 9.96, 38.98], [0.39, 10.04, 38.44], [3.75, 8.13, 36.64], [0.06, 9.96, 36.1], [2.65, 11.73, 36.1], [1.55, 11.81, 35.57], [4.91, 9.89, 33.77], [1.22, 11.73, 33.23], [3.81, 9.96, 33.23], [2.71, 10.04, 32.69], [0.84, 8.2, 30.9], [2.31, 9.96, 30.37], [4.92, 11.75, 30.49], [3.79, 11.74, 30.04], [1.97, 10.04, 28.09], [3.5, 11.74, 27.72], [0.83, 10.04, 27.62], [4.89, 10.03, 27.12], [0.37, 6.4, 45.07], [1.73, 8.17, 44.59], [4.39, 6.4, 44.68], [3.22, 6.4, 44.28], [1.52, 4.63, 42.26], [2.98, 6.4, 41.86], [0.39, 8.17, 41.79], [4.43, 8.17, 41.32], [2.59, 6.36, 39.52], [4.07, 8.2, 38.98], [1.49, 6.43, 38.98], [0.39, 6.51, 38.44], [3.75, 4.59, 36.64], [0.06, 6.43, 36.1], [2.65, 8.2, 36.1], [1.55, 8.27, 35.57], [4.91, 6.36, 33.77], [1.22, 8.2, 33.23], [3.81, 6.43, 33.23], [2.71, 6.51, 32.69], [0.87, 4.7, 30.92], [2.3, 6.46, 30.32], [4.91, 8.2, 30.37], [3.81, 8.19, 29.83], [2.0, 6.43, 27.93], [3.55, 8.21, 27.47], [0.9, 6.39, 27.39], [4.97, 6.34, 26.84], [0.37, 2.87, 45.07], [1.73, 4.63, 44.59], [4.39, 2.87, 44.68], [3.22, 2.87, 44.28], [1.52, 1.1, 42.26], [2.98, 2.87, 41.86], [0.39, 4.63, 41.79], [4.43, 4.64, 41.32], [2.59, 2.83, 39.52], [4.07, 4.66, 38.98], [1.49, 2.9, 38.98], [0.39, 2.97, 38.44], [3.75, 1.06, 36.64], [0.06, 2.9, 36.1], [2.65, 4.66, 36.1], [1.55, 4.74, 35.57], [4.91, 2.83, 33.77], [1.22, 4.66, 33.23], [3.81, 2.9, 33.23], [2.71, 2.97, 32.69], [0.84, 1.15, 30.91], [2.33, 2.92, 30.36], [4.92, 4.72, 30.43], [3.8, 4.73, 29.94], [2.02, 2.97, 28.08], [3.53, 4.68, 27.59], [0.85, 2.94, 27.67], [4.89, 2.91, 27.26], [0.37, 17.0, 45.07], [1.73, 1.1, 44.59], [4.39, 17.0, 44.68], [3.22, 17.0, 44.28], [1.52, 15.23, 42.26], [2.98, 17.0, 41.86], [0.39, 1.1, 41.79], [4.43, 1.1, 41.32], [2.59, 16.96, 39.52], [4.07, 1.13, 38.98], [1.49, 17.03, 38.98], [0.39, 17.11, 38.44], [3.75, 15.19, 36.64], [0.06, 17.03, 36.1], [2.65, 1.13, 36.1], [1.55, 1.21, 35.57], [4.91, 16.96, 33.77], [1.22, 1.13, 33.23], [3.81, 17.03, 33.23], [2.71, 17.11, 32.69], [0.84, 15.31, 30.91], [2.29, 17.07, 30.31], [4.9, 1.14, 30.41], [3.79, 1.13, 29.9], [1.97, 17.09, 27.93], [3.47, 1.17, 27.51], [0.86, 17.1, 27.4], [4.94, 17.11, 26.84]], "relaxed_positions_A": [[3.51, 17.63, 6.77], [1.76, 3.86, 7.89], [1.03, 0.7, 7.96], [0.06, 2.58, 8.58], [2.65, 5.56, 8.46], [4.18, 4.45, 9.08], [3.44, 1.38, 9.12], [1.89, 5.27, 10.27], [0.81, 2.3, 10.63], [4.38, 0.3, 11.81], [3.59, 3.02, 11.82], [2.59, 4.95, 12.41], [0.0, 2.01, 12.41], [1.6, 1.0, 13.0], [0.8, 3.71, 13.0], [4.38, 1.7, 14.19], [3.38, 4.59, 14.48], [1.79, 2.58, 15.67], [0.99, 5.29, 15.68], [0.0, 1.34, 16.27], [2.59, 4.28, 16.27], [4.18, 3.27, 16.86], [3.39, 0.1, 16.86], [1.79, 3.98, 18.05], [0.79, 0.97, 18.35], [4.38, 4.85, 19.54], [3.58, 1.68, 19.54], [2.59, 3.61, 20.13], [0.0, 0.67, 20.13], [1.61, 5.56, 20.68], [0.75, 2.43, 20.65], [4.52, 0.36, 21.96], [3.25, 3.58, 22.32], [1.76, 1.35, 22.97], [0.96, 3.96, 23.91], [0.26, 0.05, 24.17], [2.57, 2.81, 23.99], [4.27, 1.92, 24.36], [3.32, 4.42, 24.95], [1.89, 1.65, 25.46], [3.51, 5.85, 6.77], [1.76, 9.75, 7.89], [1.03, 6.58, 7.96], [0.06, 8.47, 8.58], [2.65, 11.45, 8.46], [4.18, 10.34, 9.08], [3.44, 7.27, 9.12], [1.89, 11.16, 10.27], [0.81, 8.19, 10.63], [4.38, 6.19, 11.81], [3.59, 8.91, 11.82], [2.59, 10.84, 12.41], [0.0, 7.9, 12.41], [1.6, 6.89, 13.0], [0.8, 9.6, 13.0], [4.38, 7.59, 14.19], [3.38, 10.48, 14.48], [1.79, 8.46, 15.67], [0.99, 11.18, 15.68], [0.0, 7.23, 16.27], [2.59, 10.17, 16.27], [4.18, 9.16, 16.86], [3.39, 5.99, 16.86], [1.79, 9.87, 18.05], [0.79, 6.86, 18.35], [4.38, 10.74, 19.54], [3.58, 7.57, 19.54], [2.59, 9.5, 20.13], [0.0, 6.56, 20.13], [1.6, 11.44, 20.7], [0.8, 8.27, 20.73], [4.47, 6.26, 21.97], [3.28, 9.17, 22.19], [1.69, 7.09, 23.48], [0.88, 9.88, 23.49], [5.02, 5.89, 24.2], [2.49, 8.84, 23.95], [4.17, 7.93, 24.43], [3.22, 10.61, 24.55], [1.94, 8.43, 25.76], [3.51, 11.74, 6.77], [1.76, 15.64, 7.89], [1.03, 12.47, 7.96], [0.06, 14.35, 8.58], [2.65, 17.33, 8.46], [4.18, 16.23, 9.08], [3.44, 13.16, 9.12], [1.89, 17.05, 10.27], [0.81, 14.08, 10.63], [4.38, 12.08, 11.81], [3.59, 14.8, 11.82], [2.59, 16.73, 12.41], [0.0, 13.78, 12.41], [1.6, 12.78, 13.0], [0.8, 15.49, 13.0], [4.38, 13.48, 14.19], [3.38, 16.36, 14.48], [1.79, 14.35, 15.67], [0.99, 17.07, 15.68], [0.0, 13.12, 16.27], [2.59, 16.06, 16.27], [4.18, 15.05, 16.86], [3.39, 11.88, 16.86], [1.79, 15.75, 18.05], [0.79, 12.75, 18.35], [4.38, 16.63, 19.54], [3.58, 13.46, 19.54], [2.59, 15.39, 20.13], [0.0, 12.45, 20.13], [1.63, 17.34, 20.64], [0.82, 14.13, 20.75], [4.47, 12.1, 21.96], [3.4, 14.8, 22.08], [1.72, 13.08, 23.7], [1.04, 15.81, 23.24], [5.08, 11.81, 24.11], [2.63, 14.83, 23.87], [4.21, 13.82, 24.46], [3.47, 16.61, 24.18], [2.02, 15.04, 25.71], [0.39, 13.47, 45.04], [1.75, 15.23, 44.57], [4.41, 13.47, 44.66], [3.24, 13.47, 44.26], [1.54, 11.7, 42.24], [3.01, 13.47, 41.84], [0.41, 15.24, 41.77], [4.45, 15.24, 41.3], [2.61, 13.43, 39.5], [4.09, 15.26, 38.96], [1.51, 13.5, 38.96], [0.41, 13.58, 38.42], [3.77, 11.66, 36.62], [0.08, 13.5, 36.08], [2.67, 15.27, 36.08], [1.57, 15.34, 35.54], [4.93, 13.43, 33.75], [1.24, 15.26, 33.21], [3.83, 13.5, 33.21], [2.73, 13.58, 32.67], [0.88, 11.76, 30.92], [2.34, 13.55, 30.36], [4.92, 15.33, 30.34], [3.81, 15.34, 29.8], [2.01, 13.48, 28.06], [3.55, 15.3, 27.48], [0.86, 13.46, 27.61], [4.91, 13.46, 27.14], [0.39, 9.94, 45.04], [1.75, 11.7, 44.57], [4.41, 9.94, 44.66], [3.24, 9.94, 44.26], [1.54, 8.17, 42.24], [3.01, 9.94, 41.84], [0.41, 11.7, 41.77], [4.45, 11.71, 41.3], [2.61, 9.9, 39.5], [4.09, 11.73, 38.96], [1.51, 9.97, 38.96], [0.41, 10.04, 38.42], [3.77, 8.13, 36.62], [0.08, 9.96, 36.08], [2.67, 11.73, 36.08], [1.57, 11.81, 35.54], [4.93, 9.9, 33.75], [1.24, 11.73, 33.21], [3.83, 9.97, 33.21], [2.73, 10.04, 32.67], [0.84, 8.21, 30.86], [2.32, 9.97, 30.36], [4.93, 11.75, 30.44], [3.8, 11.74, 29.97], [1.95, 10.05, 28.05], [3.5, 11.75, 27.69], [0.82, 10.06, 27.54], [4.89, 10.06, 27.01], [0.39, 6.4, 45.04], [1.75, 8.17, 44.57], [4.41, 6.4, 44.66], [3.24, 6.4, 44.26], [1.54, 4.64, 42.24], [3.01, 6.41, 41.84], [0.41, 8.17, 41.77], [4.45, 8.17, 41.3], [2.61, 6.36, 39.5], [4.09, 8.2, 38.96], [1.51, 6.43, 38.96], [0.41, 6.51, 38.42], [3.77, 4.6, 36.62], [0.08, 6.43, 36.08], [2.67, 8.2, 36.08], [1.57, 8.28, 35.54], [4.93, 6.36, 33.75], [1.24, 8.2, 33.21], [3.83, 6.43, 33.21], [2.73, 6.51, 32.67], [0.88, 4.71, 30.89], [2.32, 6.47, 30.32], [4.92, 8.2, 30.32], [3.82, 8.2, 29.77], [2.0, 6.44, 27.89], [3.56, 8.23, 27.45], [0.91, 6.39, 27.33], [4.99, 6.35, 26.75], [0.39, 2.87, 45.04], [1.75, 4.64, 44.57], [4.41, 2.87, 44.66], [3.24, 2.87, 44.26], [1.54, 1.1, 42.24], [3.01, 2.87, 41.84], [0.41, 4.64, 41.77], [4.45, 4.64, 41.3], [2.61, 2.83, 39.5], [4.09, 4.67, 38.96], [1.51, 2.9, 38.96], [0.41, 2.98, 38.42], [3.77, 1.06, 36.62], [0.08, 2.9, 36.08], [2.67, 4.67, 36.08], [1.57, 4.74, 35.54], [4.93, 2.83, 33.75], [1.24, 4.67, 33.21], [3.83, 2.9, 33.21], [2.73, 2.98, 32.67], [0.86, 1.16, 30.87], [2.35, 2.93, 30.35], [4.93, 4.73, 30.38], [3.81, 4.75, 29.88], [2.02, 2.98, 28.04], [3.53, 4.69, 27.57], [0.85, 2.95, 27.62], [4.89, 2.92, 27.2], [0.39, 17.0, 45.04], [1.75, 1.1, 44.57], [4.41, 17.0, 44.66], [3.24, 17.0, 44.26], [1.54, 15.24, 42.24], [3.01, 17.0, 41.84], [0.41, 1.1, 41.77], [4.45, 1.11, 41.3], [2.61, 16.96, 39.5], [4.09, 1.13, 38.96], [1.51, 17.03, 38.96], [0.41, 17.11, 38.42], [3.77, 15.2, 36.62], [0.08, 17.03, 36.08], [2.67, 1.13, 36.08], [1.57, 1.21, 35.54], [4.93, 16.96, 33.75], [1.24, 1.13, 33.21], [3.83, 17.03, 33.21], [2.73, 17.11, 32.67], [0.85, 15.32, 30.87], [2.31, 17.07, 30.32], [4.92, 1.15, 30.36], [3.8, 1.13, 29.84], [1.98, 17.09, 27.9], [3.48, 1.17, 27.5], [0.88, 17.11, 27.34], [4.97, 17.12, 26.75]], "largest_force_eV_per_A": 0.102}, "notes_on_the_results": {"warnings": ["CaSnF₆'s bare levels, and so the dipole, are those of its partly filled plane, and may be far from a real surface's. So may the line-up, where the crystals hardly bond.", "Alone, the slab of CaSnF₆ has rearranged, moving an atom of F by 1.5 Å. Its bare levels are that slab's, and the work is measured against it."]}, "run_times": ["structure search with the learned potential PET-MAD and D3 (260 atoms): 808 s on 16 vCPUs (AMD EPYC).", "r²SCAN+rVV10 potentials and edges of a bulk crystal in our DFT code, 2 runs (4 to 8 atoms): 4 to 6 s each on 16 vCPUs (AMD EPYC).", "HSE06 band edges of a bulk crystal in our DFT code, 2 runs (4 to 8 atoms): 6 to 7 s each on 16 vCPUs (AMD EPYC).", "r²SCAN+rVV10 relaxation of a slab in our DFT code, 3 runs (120 to 260 atoms): 145 to 3,051 s each on 16 vCPUs (AMD EPYC, Intel Xeon).", "r²SCAN+rVV10 single point of a slab in our DFT code, 3 runs (120 to 260 atoms): 85 to 311 s each on 16 vCPUs (AMD EPYC, Intel Xeon)."]}